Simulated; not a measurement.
{"material": "amorphous Si₆₄Mg₁₉La₁₇ oxide", "family": "silicate, aluminate and oxynitride glasses", "design": {"Al": 0, "Mg": 19, "Sr": 0, "La": 17, "Y": 0, "Sc": 0, "Ta": 0, "Ti": 0, "nitrogen": 0}, "nominal_atomic_percent": {"Si": 23.49, "Mg": 6.97, "La": 6.24, "O": 63.3}, "method": "One small cell of this glass, which a learned potential quenched from the melt. r²SCAN in the DFT code relaxed the atoms without spin, in a cell whose volume the potential had set, and HSE06 was run on the result. A gap lies between a cell's highest filled and lowest empty levels at Γ, so tail and defect states count. The formation energy is from the elements' crystals and O₂ and N₂ molecules, with no correction. The quench is many orders of magnitude faster than any real melt's, and the glass has no hydrogen or pores, so a deposited film may be denser or lighter. This composition may crystallise or unmix when it is really melted.", "check_against_measurements": "None of these values has been checked against measurements.", "atoms_in_the_cell": {"La": 4, "Mg": 6, "O": 50, "Si": 19}, "shows_crystalline_order": false, "formation_energy_ev_per_atom": -3.03, "r2scan_gap_ev": 5.043, "hse06_gap_ev": 6.191, "relaxation": {"converged": true, "steps": 8, "energy_change_ev": -0.124, "largest_force_left_ev_per_angstrom": 0.053}, "structure_from_the_learned_potential": {"cubic_cell_side_angstrom": 10.349, "positions_angstrom": {"La": [[4.866, 0.596, 5.14], [1.367, 3.783, 7.011], [5.461, 7.4, 1.388], [7.813, 4.711, 9.471]], "Mg": [[4.8, 3.188, 7.181], [0.68, 2.536, 0.203], [7.863, 4.078, 2.425], [8.738, 7.065, 2.368], [0.533, 5.975, 4.744], [0.007, 3.057, 3.787]], "O": [[3.23, 3.234, 3.001], [3.284, 1.182, 1.381], [9.167, 2.762, 0.072], [9.675, 4.3, 5.346], [8.83, 8.673, 6.105], [10.12, 4.679, 8.413], [9.077, 5.28, 1.255], [1.026, 1.76, 8.776], [9.213, 6.912, 9.044], [6.879, 3.296, 0.937], [5.75, 4.647, 7.894], [8.556, 2.416, 3.319], [7.183, 1.677, 9.247], [5.906, 1.649, 6.991], [6.47, 0.766, 3.668], [7.067, 5.94, 2.952], [2.046, 9.273, 1.058], [4.138, 3.045, 5.393], [7.868, 0.768, 1.403], [3.527, 6.239, 1.111], [0.474, 4.887, 3.033], [0.587, 6.461, 6.698], [0.655, 9.687, 5.049], [4.714, 7.093, 7.381], [1.771, 7.228, 9.709], [10.101, 8.997, 10.22], [0.475, 7.094, 1.548], [7.02, 4.441, 5.067], [0.981, 2.159, 2.172], [5.874, 6.382, 9.708], [3.112, 0.129, 9.269], [7.874, 9.033, 8.683], [8.035, 3.207, 7.221], [4.189, 8.758, 5.278], [1.391, 4.807, 0.426], [4.683, 9.355, 0.748], [2.278, 4.85, 5.029], [0.76, 2.069, 5.35], [3.252, 2.559, 8.043], [8.272, 0.617, 7.035], [9.745, 7.527, 3.993], [6.298, 9.152, 6.64], [4.726, 5.184, 3.918], [8.825, 10.011, 3.661], [2.373, 0.495, 6.704], [7.873, 7.884, 0.801], [8.308, 5.779, 7.001], [3.416, 5.386, 8.927], [2.555, 0.828, 3.966], [6.192, 6.99, 5.195]], "Si": [[7.937, 0.921, 3.054], [9.586, 8.975, 4.681], [1.513, 0.663, 5.291], [3.334, 10.15, 0.509], [5.263, 7.955, 6.125], [2.432, 1.184, 8.249], [2.585, 5.894, 10.239], [6.213, 5.656, 4.32], [9.788, 6.119, 7.724], [7.775, 2.03, 0.389], [0.322, 5.426, 1.548], [4.941, 5.909, 8.473], [7.838, 9.406, 7.12], [8.275, 4.399, 6.113], [8.692, 8.265, 9.826], [2.484, 1.845, 2.618], [7.35, 1.778, 7.647], [3.547, 4.117, 4.343], [1.036, 8.193, 0.446]]}}, "structure_relaxed_by_dft": {"cubic_cell_side_angstrom": 10.349, "positions_angstrom": {"La": [[4.845, 0.601, 5.143], [1.434, 3.807, 6.999], [5.471, 7.425, 1.41], [7.819, 4.691, 9.452]], "Mg": [[4.776, 3.169, 7.254], [0.562, 2.163, 0.228], [7.87, 4.065, 2.388], [8.762, 7.047, 2.359], [0.556, 6.008, 4.723], [10.34, 3.068, 3.797]], "O": [[3.179, 3.235, 3.053], [3.248, 1.216, 1.363], [9.131, 2.692, 0.063], [9.667, 4.316, 5.318], [8.829, 8.681, 6.089], [10.162, 4.674, 8.407], [9.084, 5.255, 1.218], [1.0, 1.596, 8.779], [9.241, 6.907, 9.037], [6.856, 3.295, 0.923], [5.747, 4.636, 7.935], [8.551, 2.422, 3.273], [7.108, 1.72, 9.225], [5.913, 1.69, 6.939], [6.461, 0.775, 3.676], [7.093, 5.888, 2.968], [2.026, 9.316, 1.045], [4.005, 3.095, 5.502], [7.806, 0.748, 1.393], [3.534, 6.347, 1.098], [0.468, 4.906, 3.004], [0.587, 6.467, 6.675], [0.662, 9.709, 5.071], [4.771, 7.094, 7.387], [1.786, 7.285, 9.684], [10.102, 9.03, 10.193], [0.443, 7.112, 1.508], [6.994, 4.408, 5.119], [0.943, 2.105, 2.198], [5.898, 6.388, 9.733], [3.173, 0.099, 9.27], [7.876, 9.018, 8.677], [8.078, 3.199, 7.231], [4.227, 8.716, 5.234], [1.427, 4.885, 0.409], [4.684, 9.395, 0.843], [2.266, 4.935, 5.01], [0.781, 2.093, 5.338], [3.222, 2.559, 8.134], [8.261, 0.611, 7.038], [9.753, 7.562, 3.982], [6.303, 9.158, 6.618], [4.74, 5.154, 3.932], [8.833, 10.042, 3.662], [2.431, 0.532, 6.683], [7.9, 7.883, 0.798], [8.318, 5.759, 7.02], [3.433, 5.43, 8.927], [2.573, 0.819, 3.972], [6.222, 6.971, 5.183]], "Si": [[7.917, 0.929, 3.046], [9.599, 9.008, 4.677], [1.535, 0.686, 5.301], [3.344, 10.162, 0.521], [5.288, 7.94, 6.109], [2.448, 1.15, 8.265], [2.6, 5.961, 10.23], [6.234, 5.617, 4.334], [9.815, 6.105, 7.716], [7.71, 2.012, 0.382], [0.336, 5.429, 1.509], [4.968, 5.922, 8.495], [7.834, 9.404, 7.111], [8.283, 4.391, 6.111], [8.714, 8.256, 9.815], [2.465, 1.843, 2.635], [7.341, 1.787, 7.623], [3.516, 4.136, 4.377], [1.034, 8.22, 0.425]]}}, "run_times": ["a learned potential's quench at 7 K/ps in LAMMPS, 4 melts to a run, 4 runs (398 to 403 atoms): 4,221 to 4,402 s each on 4 vCPUs (AMD EPYC).", "a learned potential's quench of 6 small cells in LAMMPS (79 atoms): 237 s on 4 vCPUs (AMD EPYC).", "r²SCAN relaxation, 6 runs (79 to 82 atoms): 26 to 58 s each on 16 vCPUs (AMD EPYC).", "r²SCAN single point, 6 runs (79 to 82 atoms): 7 to 12 s each on 16 vCPUs (AMD EPYC).", "HSE06 single point, 6 runs (79 to 82 atoms): 55 to 89 s each on 16 vCPUs (AMD EPYC, Intel Xeon)."]}